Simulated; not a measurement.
{"material": "Pbam PbZrO₃(001) on P4/nmm CaHI(001)", "family": "junctions of semiconductors and insulators", "design": {"substrate": "CaHI", "film": "PbZrO3", "fit": 1}, "method": "One abrupt interface between two stoichiometric slabs in vacuum, at 0 K, with the film strained to the substrate. Indices are on the axes of each space group's standard setting. Each crystal was relaxed beforehand in r²SCAN+rVV10 in VASP. The learned potential PET-MAD ranked its faces and endings, and with D3 chose the arrangement, and but for magnetic metals and some other magnets set the film's thinning and inner displacements and each slab's far face, which DFT holds as they are. r²SCAN+rVV10 in our DFT code (PAW, 480 eV, dipole correction) relaxed up to 6 Å on each side of the interface, and the same atoms of each slab alone, for up to three pairs of endings. The values are those of the pair with the highest work of separation less the cost of its two cuts, which is the potential's less what the bare slabs gain in DFT. Band edges are those of the unstrained bulk crystals in HSE06, plus any spin–orbit shift from r²SCAN in VASP, lined up by the atoms' potentials in each slab's middle, and followed to the interface along any field there.", "check_against_measurements": {"summary": "The valence offsets were compared with published measurements on 103 pairs, whatever face was measured, and the conduction offsets on 40, many of them derived from measured gaps. They were 0.91 and 0.93 eV off (root mean square). Half of the valence offsets were within 0.38 eV, but 19 missed by over 1 eV, and the worst by 3.9 eV. Sorted afterwards, those with a face that is said to be made neutral by a partly filled plane, or with a warning of a field, did no better than predicting no change, and those with a gap of over 6 eV were about 1.2 eV off. The work and the dipole are unchecked. About a fifth of the library was added after this comparison: most of its magnets, ordered alloys and semimetals, every crystal of over 24 atoms, and those with Pr, Nd or a noble gas.", "properties": {"valence offset": {"bar": "missed, with a mean error in a change of 0.92 eV, against a bar of 0.35 and 1.76 for predicting no change", "least_change_taken_as_resolved": "0.95 eV"}, "conduction offset": {"bar": "missed, with a mean error in a change of 0.70 eV, against a bar of 0.35 and 1.42 for predicting no change", "least_change_taken_as_resolved": "0.95 eV"}}}, "warnings": ["Only those faces of PbZrO₃ that have small cells were tried, so it may have one of lower energy.", "Nothing tests how far the two crystals would react in time, or whether this interface could be grown. Other faces, endings or oxygen contents can give very different values."], "substrate": {"formula": "CaHI", "space_group": "P4/nmm", "lattice_lengths_A": [4.012, 4.012, 8.758], "face": "(001)", "cells_in_the_ending": 1, "outer_planes_before_relaxing": "I, Ca at 1.6 Å, H₂ at 2.8 Å", "on_the_relaxed_bare_face": "each element's outermost atom lies at a depth of 0.0 Å for I, 1.6 Å for Ca and 2.8 Å for H", "hse06_gap_eV": 3.91, "r2scan_rvv10_gap_without_spin_orbit_coupling_eV": 3.6, "spin_orbit_coupling_included": true, "bare_ionisation_energy_eV": 6.62, "bare_electron_affinity_eV": 2.71}, "film": {"formula": "PbZrO3", "space_group": "Pbam", "lattice_lengths_A": [5.88, 11.804, 8.193], "face": "(001)", "cells_in_the_ending": 1, "outer_planes_before_relaxing": "O₄, Zr₄O₄ at 0.5 Å, Pb₄O₄ at 2.4 Å", "on_the_relaxed_bare_face": "each element's outermost atom lies at a depth of 0.0 Å for O, 0.7 Å for Zr and 2.6 Å for Pb", "note": "The lattice lengths are the unstrained crystal's, and the bare levels the strained film's.", "hse06_gap_eV": 3.53, "r2scan_rvv10_gap_without_spin_orbit_coupling_eV": 3.12, "spin_orbit_coupling_included": true, "bare_ionisation_energy_eV": 6.11, "bare_electron_affinity_eV": 2.58}, "fit": "1 cell of PbZrO₃(001) on 4 of CaHI(001), with [100] along [110], in 64.4 Å² and 192 atoms; the film is strained by −3.5% and −3.9% in the plane and +3.2% along its normal", "values": {"valence_offset_eV": 1.22, "conduction_offset_eV": 0.84, "work_of_separation_J_per_m2": 0.37, "shortest_distance_across_A": 3.34, "interface_dipole_eV": 0.71, "alignment": "staggered (type II), with the lower conduction edge in CaHI and the higher valence edge in PbZrO₃"}, "standard_errors": {}, "definitions": {"valence_offset_eV": "The film's valence edge less the substrate's.", "conduction_offset_eV": "The film's conduction edge less the substrate's.", "work_of_separation_J_per_m2": "The energy to part the interface into two relaxed slabs, with the film still strained.", "shortest_distance_across_A": "The shortest distance between an atom of the substrate and one of the film.", "interface_dipole_eV": "How far joining raises the film's levels against the substrate's, from where a common vacuum level puts them."}, "search": ["the learned potential PET-MAD, with D3's dispersion, relaxed 30 placings of 3 pairs of endings, and has a work of separation of 0.48 J/m² for this one", "CaHI ends, before relaxing and in one cell of its face, in I, Ca at 1.6 Å, H₂ at 2.8 Å", "PbZrO₃ ends, before relaxing and in one cell of its face, in O₄, Zr₄O₄ at 0.5 Å, Pb₄O₄ at 2.4 Å"], "other_endings": ["in the same DFT with PbZrO₃ ending in Zr₄O₄, O₄ at 0.5 Å, Pb₄O₄ at 2.3 Å, which ranks 0.02 J/m² behind: valence offset +1.16 eV, conduction offset +0.78 eV, dipole +0.68 eV and work of separation 0.36 J/m², with a bare ionisation energy of 6.13 eV for PbZrO₃ and Zr–I nearest across (its joined cell's furthest atom, of O, moved 0.34 Å)", "in the same DFT with PbZrO₃ ending in Pb₄O₄, Zr₄O₄ at 1.9 Å, O₄ at 2.3 Å, which ranks 0.13 J/m² behind: valence offset +1.36 eV, conduction offset +0.98 eV, dipole −0.13 eV and work of separation 0.26 J/m², with a bare ionisation energy of 5.12 eV for PbZrO₃ and O–I nearest across (its joined cell's furthest atom, of O, moved 0.29 Å)"], "bonding": "shortest distance across 3.34 Å (Zr–I, the film's atom first); contacts within 1.17 times their covalent radii and 0.7 Å of both atoms' shortest: Zr–I 6.2 per nm² at 3.34–3.35 Å", "structure": {"cell_A": [[4.012, 4.012, 0.0], [-8.023, 8.023, 0.0], [0.0, 0.0, 64.0]], "symbols": "I Ca H H Ca I I Ca H H Ca I I Ca H H Ca I I Ca H H Ca I I Ca H H Ca I I Ca H H Ca I I Ca H H Ca I I Ca H H Ca I I Ca H H Ca I I Ca H H Ca I I Ca H H Ca I I Ca H H Ca I Pb Pb Pb Pb O O O O O O O O Zr Zr Zr Zr O O O O Pb Pb Pb Pb O O O O O O O O Zr Zr Zr Zr O O O O Pb Pb Pb Pb O O O O O O O O Zr Zr Zr Zr O O O O Pb Pb Pb Pb O O O O O O O O Zr Zr Zr Zr O O O O Pb Pb Pb Pb O O O O O O O O Zr Zr Zr Zr O O O O Pb Pb Pb Pb O O O O O O O O Zr Zr Zr Zr O O O O", "substrate_atoms": 72, "positions_from_the_learned_potential_A": [[-2.0, 4.01, 7.1], [-4.01, 6.02, 8.69], [-4.01, 4.01, 9.91], [-2.01, 6.02, 9.91], [-2.01, 4.01, 11.12], [-4.01, 6.02, 12.69], [-2.01, 4.01, 15.87], [-4.01, 6.02, 17.45], [-4.01, 4.01, 18.66], [-2.01, 6.02, 18.66], [-2.01, 4.01, 19.88], [-4.01, 6.02, 21.45], [-2.01, 4.01, 24.63], [-4.01, 6.01, 26.18], [-0.01, 8.02, 27.43], [-2.02, 6.02, 27.42], [-2.01, 4.0, 28.62], [-4.02, 6.0, 30.2], [-2.0, 8.02, 7.1], [-4.01, 10.03, 8.69], [-4.01, 8.02, 9.91], [-2.01, 10.03, 9.91], [-2.01, 8.02, 11.12], [-4.01, 10.03, 12.69], [-2.01, 8.02, 15.87], [-4.01, 10.03, 17.45], [-4.01, 8.02, 18.66], [-6.02, 6.02, 18.66], [-2.01, 8.02, 19.88], [-4.01, 10.03, 21.45], [-2.01, 8.02, 24.63], [-4.01, 10.03, 26.17], [-4.01, 8.02, 27.42], [-2.01, 10.03, 27.42], [-2.02, 8.02, 28.62], [-4.02, 10.06, 30.14], [-6.01, 8.02, 7.1], [0.0, 2.0, 8.69], [-8.02, 8.02, 9.91], [2.0, 2.01, 9.91], [-6.02, 8.02, 11.12], [0.0, 2.01, 12.69], [-6.02, 8.02, 15.87], [0.0, 2.01, 17.45], [0.0, 0.0, 18.66], [2.01, 2.01, 18.66], [-6.02, 8.02, 19.88], [0.0, 2.01, 21.45], [-6.02, 8.02, 24.63], [-0.0, 2.01, 26.17], [-0.0, 0.01, 27.39], [2.0, 2.01, 27.39], [-6.02, 8.03, 28.58], [0.03, 2.0, 30.14], [2.01, 4.01, 7.1], [0.0, 6.02, 8.69], [0.0, 4.01, 9.91], [2.0, 6.02, 9.91], [2.01, 4.01, 11.12], [0.0, 6.02, 12.69], [2.01, 4.01, 15.87], [0.0, 6.02, 17.45], [0.0, 4.01, 18.66], [-2.01, 2.01, 18.66], [2.01, 4.01, 19.88], [0.0, 6.02, 21.45], [2.01, 4.01, 24.63], [-0.01, 6.02, 26.18], [-0.01, 4.02, 27.41], [1.99, 6.02, 27.41], [2.0, 4.02, 28.58], [-0.02, 6.01, 30.18], [-2.01, 7.82, 56.55], [-5.6, 8.64, 56.9], [-2.29, 4.1, 56.54], [2.53, 4.52, 56.9], [-4.58, 10.59, 56.36], [-3.49, 5.98, 56.52], [0.46, 1.53, 56.36], [-0.12, 6.63, 56.52], [-4.5, 8.17, 54.94], [2.06, 5.62, 54.93], [-0.4, 4.12, 54.66], [-1.99, 9.72, 54.66], [0.06, 2.13, 54.39], [0.06, 6.1, 54.51], [-4.02, 6.17, 54.51], [-3.98, 10.19, 54.39], [2.0, 2.21, 53.84], [-1.93, 6.76, 54.4], [-3.35, 4.18, 54.4], [-7.91, 8.1, 53.84], [-1.97, 8.08, 52.35], [-5.87, 8.27, 52.33], [-2.04, 4.13, 52.35], [2.16, 4.25, 52.33], [-3.82, 9.65, 52.31], [-3.94, 6.52, 52.4], [-0.47, 2.29, 52.31], [0.41, 6.18, 52.41], [-1.9, 6.48, 50.52], [-5.99, 9.88, 50.51], [3.76, 4.13, 50.5], [-3.64, 4.21, 50.51], [0.06, 6.18, 50.22], [0.07, 2.15, 50.22], [-3.95, 10.19, 50.23], [-3.95, 6.17, 50.22], [0.07, 4.17, 50.09], [-5.95, 6.17, 50.06], [-3.95, 8.18, 49.76], [-1.94, 2.17, 49.76], [-2.09, 8.07, 48.12], [-5.8, 8.29, 48.12], [-2.02, 4.01, 48.12], [2.16, 4.31, 48.12], [-4.28, 10.38, 48.12], [-3.61, 5.98, 48.12], [0.27, 1.87, 48.12], [-0.14, 6.48, 48.12], [-3.95, 8.18, 46.48], [-1.94, 2.16, 46.48], [0.07, 4.17, 46.15], [-5.95, 6.16, 46.18], [0.07, 2.16, 46.02], [0.06, 6.18, 46.02], [-3.94, 6.17, 46.02], [-3.95, 10.19, 46.01], [-5.99, 9.88, 45.73], [-1.9, 6.49, 45.73], [-3.64, 4.21, 45.73], [3.77, 4.13, 45.74], [-2.02, 8.07, 43.89], [-5.87, 8.29, 43.9], [-2.03, 4.08, 43.89], [2.16, 4.25, 43.9], [-3.89, 9.74, 43.89], [-4.01, 6.63, 43.89], [-0.39, 2.2, 43.89], [0.52, 6.13, 43.89], [-1.9, 6.48, 42.06], [-5.99, 9.88, 42.06], [3.76, 4.13, 42.05], [-3.64, 4.21, 42.06], [0.06, 6.18, 41.77], [0.07, 2.15, 41.77], [-3.95, 10.19, 41.77], [-3.95, 6.17, 41.77], [0.07, 4.17, 41.63], [-5.95, 6.17, 41.61], [-3.95, 8.18, 41.31], [-1.94, 2.17, 41.31], [-2.09, 8.07, 39.67], [-5.8, 8.29, 39.67], [-2.02, 4.01, 39.67], [2.16, 4.31, 39.67], [-4.28, 10.38, 39.67], [-3.61, 5.98, 39.67], [0.27, 1.87, 39.67], [-0.14, 6.48, 39.67], [-3.95, 8.18, 38.03], [-1.94, 2.16, 38.03], [0.05, 4.16, 37.74], [-5.96, 6.15, 37.75], [0.07, 2.14, 37.56], [0.07, 6.18, 37.56], [-3.95, 6.18, 37.56], [-3.97, 10.19, 37.56], [-6.0, 9.84, 37.34], [-1.9, 6.42, 37.21], [-3.7, 4.21, 37.21], [3.74, 4.12, 37.36], [-1.92, 8.08, 35.32], [-6.04, 8.21, 35.33], [-2.04, 4.2, 35.33], [2.1, 4.08, 35.34], [-3.91, 9.85, 35.43], [-4.07, 6.63, 35.45], [-0.28, 2.19, 35.43], [0.53, 6.06, 35.45], [-1.86, 6.12, 33.71], [-6.0, 9.8, 33.52], [3.7, 4.12, 33.53], [-3.99, 4.24, 33.72], [0.19, 6.14, 33.45], [-0.02, 2.16, 33.43], [-3.95, 10.1, 33.43], [-3.97, 6.29, 33.45], [0.43, 4.16, 33.36], [-5.96, 6.53, 33.34], [-3.55, 8.19, 32.97], [-1.92, 2.55, 32.94]], "relaxed_positions_A": [[-2.0, 4.01, 7.1], [-4.01, 6.02, 8.69], [-4.01, 4.01, 9.91], [-2.01, 6.02, 9.91], [-2.01, 4.01, 11.12], [-4.01, 6.02, 12.69], [-2.01, 4.01, 15.87], [-4.01, 6.02, 17.45], [-4.01, 4.01, 18.66], [-2.01, 6.02, 18.66], [-2.01, 4.01, 19.88], [-4.01, 6.02, 21.45], [-2.01, 4.01, 24.63], [-4.01, 6.01, 26.2], [-0.01, 8.02, 27.41], [-2.02, 6.01, 27.41], [-2.02, 4.0, 28.64], [-4.03, 6.0, 30.18], [-2.0, 8.02, 7.1], [-4.01, 10.03, 8.69], [-4.01, 8.02, 9.91], [-2.01, 10.03, 9.91], [-2.01, 8.02, 11.12], [-4.01, 10.03, 12.69], [-2.01, 8.02, 15.87], [-4.01, 10.03, 17.45], [-4.01, 8.02, 18.66], [-6.02, 6.02, 18.66], [-2.01, 8.02, 19.88], [-4.01, 10.03, 21.45], [-2.01, 8.02, 24.63], [-4.01, 10.03, 26.2], [-4.01, 8.02, 27.41], [-2.0, 10.02, 27.41], [-2.02, 8.02, 28.63], [-4.03, 10.06, 30.13], [-6.01, 8.02, 7.1], [0.0, 2.0, 8.69], [-8.02, 8.02, 9.91], [2.0, 2.01, 9.91], [-6.02, 8.02, 11.12], [0.0, 2.01, 12.69], [-6.02, 8.02, 15.87], [0.0, 2.01, 17.45], [0.0, 0.0, 18.66], [2.01, 2.01, 18.66], [-6.02, 8.02, 19.88], [0.0, 2.01, 21.45], [-6.02, 8.02, 24.63], [-0.0, 2.01, 26.2], [-0.0, 0.01, 27.39], [2.01, 2.01, 27.39], [-6.02, 8.03, 28.6], [0.02, 2.0, 30.13], [2.01, 4.01, 7.1], [0.0, 6.02, 8.69], [0.0, 4.01, 9.91], [2.0, 6.02, 9.91], [2.01, 4.01, 11.12], [0.0, 6.02, 12.69], [2.01, 4.01, 15.87], [0.0, 6.02, 17.45], [0.0, 4.01, 18.66], [-2.01, 2.01, 18.66], [2.01, 4.01, 19.88], [0.0, 6.02, 21.45], [2.01, 4.01, 24.63], [-0.01, 6.02, 26.2], [-0.01, 4.02, 27.41], [2.0, 6.02, 27.41], [2.0, 4.02, 28.6], [-0.03, 6.01, 30.17], [-2.01, 7.82, 56.58], [-5.59, 8.64, 56.93], [-2.28, 4.1, 56.57], [2.54, 4.52, 56.93], [-4.57, 10.59, 56.39], [-3.48, 5.98, 56.55], [0.47, 1.53, 56.39], [-0.12, 6.63, 56.55], [-4.5, 8.17, 54.97], [2.07, 5.61, 54.96], [-0.39, 4.11, 54.69], [-1.99, 9.72, 54.69], [0.07, 2.13, 54.42], [0.07, 6.1, 54.53], [-4.02, 6.17, 54.54], [-3.97, 10.19, 54.42], [2.0, 2.21, 53.87], [-1.92, 6.76, 54.42], [-3.35, 4.18, 54.42], [-7.9, 8.1, 53.87], [-1.97, 8.08, 52.38], [-5.87, 8.27, 52.36], [-2.03, 4.13, 52.38], [2.16, 4.25, 52.36], [-3.81, 9.65, 52.34], [-3.93, 6.52, 52.43], [-0.46, 2.29, 52.34], [0.41, 6.18, 52.43], [-1.9, 6.47, 50.54], [-5.98, 9.87, 50.54], [3.77, 4.13, 50.53], [-3.64, 4.21, 50.54], [0.07, 6.18, 50.25], [0.08, 2.15, 50.25], [-3.94, 10.19, 50.25], [-3.94, 6.17, 50.25], [0.08, 4.17, 50.11], [-5.95, 6.17, 50.09], [-3.94, 8.18, 49.79], [-1.93, 2.17, 49.79], [-2.09, 8.07, 48.15], [-5.79, 8.28, 48.15], [-2.01, 4.01, 48.15], [2.16, 4.31, 48.15], [-4.28, 10.38, 48.15], [-3.61, 5.98, 48.15], [0.28, 1.87, 48.15], [-0.13, 6.47, 48.15], [-3.95, 8.18, 46.51], [-1.93, 2.16, 46.51], [0.07, 4.17, 46.18], [-5.95, 6.16, 46.2], [0.08, 2.15, 46.04], [0.07, 6.18, 46.05], [-3.94, 6.17, 46.04], [-3.94, 10.19, 46.04], [-5.98, 9.88, 45.76], [-1.9, 6.48, 45.76], [-3.63, 4.21, 45.76], [3.77, 4.13, 45.77], [-2.01, 8.07, 43.92], [-5.87, 8.29, 43.92], [-2.02, 4.07, 43.92], [2.17, 4.25, 43.92], [-3.88, 9.74, 43.92], [-4.0, 6.63, 43.92], [-0.38, 2.2, 43.92], [0.52, 6.13, 43.92], [-1.9, 6.47, 42.09], [-5.98, 9.87, 42.09], [3.77, 4.13, 42.08], [-3.64, 4.21, 42.09], [0.07, 6.18, 41.8], [0.08, 2.15, 41.8], [-3.94, 10.19, 41.8], [-3.94, 6.17, 41.8], [0.08, 4.17, 41.66], [-5.95, 6.17, 41.64], [-3.94, 8.18, 41.34], [-1.93, 2.17, 41.34], [-2.09, 8.07, 39.69], [-5.79, 8.28, 39.7], [-2.01, 4.01, 39.7], [2.16, 4.31, 39.7], [-4.28, 10.38, 39.7], [-3.61, 5.98, 39.7], [0.28, 1.87, 39.7], [-0.13, 6.47, 39.7], [-3.95, 8.18, 38.06], [-1.93, 2.16, 38.05], [0.06, 4.16, 37.72], [-5.95, 6.15, 37.72], [0.07, 2.14, 37.6], [0.08, 6.18, 37.6], [-3.94, 6.18, 37.6], [-3.96, 10.19, 37.6], [-5.99, 9.85, 37.33], [-1.89, 6.4, 37.2], [-3.71, 4.21, 37.21], [3.75, 4.12, 37.35], [-1.87, 8.1, 35.38], [-6.04, 8.21, 35.36], [-2.01, 4.23, 35.39], [2.11, 4.07, 35.36], [-3.91, 9.81, 35.46], [-4.06, 6.67, 35.48], [-0.3, 2.19, 35.45], [0.57, 6.05, 35.48], [-1.83, 6.17, 33.74], [-6.0, 9.81, 33.53], [3.72, 4.11, 33.53], [-3.93, 4.26, 33.75], [0.22, 6.16, 33.5], [-0.03, 2.16, 33.46], [-3.94, 10.08, 33.47], [-3.95, 6.31, 33.5], [0.4, 4.16, 33.35], [-5.95, 6.49, 33.34], [-3.6, 8.19, 32.88], [-1.91, 2.5, 32.86]], "largest_force_eV_per_A": 0.03}, "notes_on_the_results": {"warnings": ["In the slab of PbZrO₃, the elements' potentials have shifted from the bulk's by amounts that differ by 0.38 eV, and their mean places its edges."]}, "run_times": ["structure search with the learned potential PET-MAD and D3 (192 atoms): 462 s on 16 vCPUs (Intel Xeon).", "r²SCAN+rVV10 potentials and edges of a bulk crystal in our DFT code, 2 runs (6 to 40 atoms): 4 to 16 s each on 16 vCPUs (AMD EPYC, Intel Xeon).", "HSE06 band edges of a bulk crystal in our DFT code (6 atoms): 10 s on 16 vCPUs (AMD EPYC).", "HSE06 band edges of a bulk crystal in our DFT code (40 atoms): 50 s on 60 vCPUs (AMD EPYC).", "r²SCAN+rVV10 relaxation of a slab in our DFT code, 7 runs (72 to 192 atoms): 70 to 1,419 s each on 16 vCPUs (AMD EPYC, Intel Xeon).", "r²SCAN+rVV10 single point of a slab in our DFT code, 7 runs (72 to 192 atoms): 53 to 489 s each on 16 vCPUs (AMD EPYC, Intel Xeon)."]}